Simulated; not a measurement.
{"formula": "NbSe3", "space_group": "P2_1/m", "property": "plasma frequency and Fermi velocity", "method": {"name": "r²SCAN+rVV10", "program": "The DFT code and BoltzTraP2 26.3.1", "known_error": "In our tests on 28 metals, its plasma frequencies missed the measured ones by 13% in the median and were mostly too high, most of all in the magnets Fe and FeSn, at 1.7 and 2.6 times the measured."}, "notes": ["BoltzTraP2 interpolated the bands from 3254 irreducible k-points. The sums over the Fermi surface are at 300 K, without spin–orbit coupling. The plasma frequency is Drude's, unscreened. All electrons are taken to have one mean free path λ, which isn't calculated. Correlations that make electrons heavier are left out.", "The remaining notes are on the crystal's structure and ground state.", "A crystal with this formula and space group has been made, but this one began from another, predicted structure, and needn't have the same arrangement of atoms."], "caution": "Some of these results are doubtful; see the notes after them.", "values": {"plasma_frequency_eV": 1.26, "rms_fermi_velocity_1e5_m_per_s": 2.77, "resistivity_times_mean_free_path_1e-16_ohm_m2": 94.6, "lowest_plasma_frequency_eV": 0.77, "highest_plasma_frequency_eV": 1.87, "resistivity_times_mean_free_path_along_best_axis_1e-16_ohm_m2": 48.6, "resistivity_times_mean_free_path_along_worst_axis_1e-16_ohm_m2": 191}, "structure": {"cell": {"a": 9.907, "b": 3.505, "c": 10.504, "beta": 106.47}, "sites": [["Nb", "2e", 0.0481, 0.25, 0.329], ["Nb", "2e", 0.3745, 0.25, 0.8067], ["Se", "2e", 0.1198, 0.25, 0.6011], ["Se", "2e", 0.4248, 0.25, 0.0845], ["Se", "2e", 0.5785, 0.25, 0.3633], ["Se", "2e", 0.7418, 0.25, 0.6168], ["Se", "2e", 0.7994, 0.25, 0.1312], ["Se", "2e", 0.9181, 0.25, 0.8447]], "relaxed_in": "r²SCAN+rVV10", "starting_structure": "a guess, made by putting other elements into another crystal's structure, and relaxing or resizing it with learned potentials"}, "ground_state": {"method": "r²SCAN+rVV10", "program": "dft", "energy_above_hull_meV_per_atom": 0, "magnetic_order": "none"}, "notes_on_the_results": {"notes": ["The plasma frequency is 1.87 eV along b, 0.82 at 2° from [101] and 0.77 along [10−1], with a root mean square of 1.26. On their own k-mesh, these sums have 0.17 states per eV and atom at the Fermi level.", "The resistivity times λ is 48.6 × 10⁻¹⁶ Ω m² along b, 169 at 13° from [101] and 191 at 9° from [10−1], with a harmonic mean of 94.6.", "In this method it has few carriers, whose number rests on a slight overlap of the bands, so these figures are only rough."]}, "run_times": {"this_property": ["r²SCAN+rVV10 single point with band energies, 11 runs (16 atoms, 120 k-points): from 14 s (bands at 64 k-points) to 1.9 min (bands at 1,085 k-points) on 16 vCPUs (AMD EPYC), summing to 12 min.", "BoltzTraP2, band interpolation and Boltzmann transport, 4 runs (16 atoms, 6 bands): from 2 s (64 irreducible k-points) to 5 s (1,180 irreducible k-points) on 4 vCPUs (AMD EPYC), summing to 12 s.", "BoltzTraP2, band interpolation and Boltzmann transport (16 atoms, 6 bands, 3,254 irreducible k-points): 24 s on 32 vCPUs (AMD EPYC).", "Together these used 3.4 vCPU-hours."]}}